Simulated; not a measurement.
{"property": "binding of a point defect to a dislocation", "host": "Al", "host_structure": "fcc", "dislocation": "1/2⟨110⟩ 60° dislocation", "burgers_vector": "1/2⟨110⟩, 2.84 Å long", "line": "⟨110⟩", "glide_plane": "{111}", "defect": "In in place of Al", "series": ["Substitutes for Al, and its vacancy, at the 1/2⟨110⟩ 60° dislocation in Al, by defect", "In in place of Al at the dislocations of Al, by dislocation", "Substitutional In at the 1/2⟨110⟩ 60° dislocation in fcc elements, by host"], "definition": "The defect's energy in the perfect crystal less that at its best place found at the core, each over the same cell without it, so that a positive value means attraction. The defect is defined by the atoms added and removed, and may take any shape.", "cell": "A periodic cell of 630 atoms, 8.5 Å long along the line, has two straight dislocations of opposite sign. Each lies 24 Å from the nearest other, and the cell was strained to cancel its mean normal stresses across the line, which leaves shear stresses of up to 0.4 GPa. Like dislocations repeat every 43 Å on a glide plane, which makes a split or spread core narrower than a lone one. One dislocation takes the defect.", "method": "Plane-wave PAW DFT in our DFT code, at 0 K, with no vibrations or spin–orbit coupling. Every run has a cutoff of 330 eV (the middle of its fade, and below the program's default for many elements) and Gaussian smearing of 0.25 eV. PBEsol relaxed the structures, at its own lattice. The values in r²SCAN and RPBE are single points on those, scaled to each one's own volume. Each supercell's energy follows our DFT code's search for lower electronic states, magnetic ones included. The reference is a perfect supercell of 243 atoms with the same length along the line. Forces are under 0.02 eV/Å, with the atoms over 11 Å across the line from the defect held, on a 1×1×2 k-mesh that is shifted by a quarter step. Half-shifted meshes of 2×2×7 and 3×3×7 in the two cells, run from the same moments with no new search, change PBEsol's binding by +0.00 eV, which is added to each method's value. They also decide between places within 0.08 eV.", "search": "At the core the learned potential PET-MAD made 39 relaxations, from unlike sites and from random leaps. DFT relaxed 5 structures: the lowest of those and some sites picked for their strain or bonding. The perfect crystal was searched likewise, with 1 in DFT.", "known_errors": "This kind of calculation narrowly missed its check against measurements. r²SCAN gave 9 of 13 bindings within a factor of 1.5 (median error 18%), while H in Al, N in Fe, O in Ta and Ag in Al were 36 to 70% too weak. Differences between like cases had 13 of 16 signs right, but a median error of 53%, where 50% was allowed. That covers only the hosts Al, Fe, Ni, Cu, Ag, Ta and W. In a test with embedded-atom potentials, this cell bound a vacancy 15% more strongly in Al and 26% more strongly in Cu than a cell over twice as wide. In 5 DFT repeats, a line at least half as long again changed the binding by 0.015 eV (3%) on average. In 11 random cases, a search twice as wide and from another seed changed none by over 0.03 eV (3%). On nine bindings in Al, Cu, Mo and W, eight of them in smaller cells, r²SCAN in VASP differed by 0.012 eV (2%) on average, and by at most 0.035 eV (9%). On 27 in Al, Nb and Ta it differed by 0.029 eV (4%) on average, and most for Fe, whose moments differed too: by 0.12 eV (14%) in Ta, and by 0.23 eV in Nb, where our DFT code found no binding. In 58 tests of r²SCAN, PBEsol and RPBE on small cells, these settings gave forces within 0.5% of those at 600 eV with the default cores.", "binding_energy_eV": {"PBEsol": 0.35, "r²SCAN": 0.41, "RPBE": 0.38}, "agreement": "All find attraction. They span 0.06 eV, or 16% of their mean size.", "by_place": {"about": "PBEsol's binding at each unlike place that it relaxed, on the relaxations' mesh, plus the finer meshes' change of the best place's binding. So the other rows can be 0.1 eV off.", "columns": ["x from the core's middle (Å)", "y", "the clean site's volume (% over the crystal's)", "nearest atoms", "binding (eV)"], "rows": [[-2.5, 1.4, 8.2, "13 Al at 2.84–3.39 Å", 0.35], [6.2, -12.6, -0.1, "12 Al at 2.89–2.93 Å", -0.01, "between the dislocations"], [-2.6, -0.9, -2.3, "11 Al at 2.78–3.04 Å", -0.08], [-1.9, -3.4, -2.6, "12 Al at 2.81–3.00 Å", -0.11]]}, "structures_in_PBEsol": {"about": "Of the main states. Atoms are given in Å from the guest, with z along the line, and at the core y normal to {111}. The crystal's nearest neighbours are 2.84 Å apart. A Löwdin charge depends on its basis, and suits only a comparison of the two places.", "clean_core": {"atoms_unlike_the_crystal's_by_common_neighbour_analysis_in_2.84_ang_of_line": {"hcp": 4, "other": 4}}, "at_the_core": {"ang_from_the_core's_middle": 2.9, "side": "away from the extra half-plane (stretched)", "clean_site's_Voronoi_volume_percent_over_the_crystal's": 8.2, "nearest_atoms": "13 Al at 2.84–3.39 Å", "ang_off_its_site": 0.05, "host_atoms_that_moved_over_0.3_bonds": 0, "Lowdin_charge_e": -0.06, "moment_added_to_the_cell_muB": 0.0, "atoms": ["In 0.00 0.00 0.00", "Al -0.15 -2.50 1.33", "Al -0.97 2.33 -1.33", "Al -0.11 -0.02 2.89", "Al -0.11 -0.04 -2.89", "Al 1.83 2.28 0.18", "Al -0.14 -2.49 -1.55", "Al -0.95 2.32 1.57", "Al 2.81 -0.03 -1.39", "Al 2.80 -0.02 1.47", "Al -2.84 0.08 -1.42", "Al -2.84 0.08 1.44", "Al 2.18 -2.41 -0.15", "Al -2.47 -2.32 -0.07", "Al 1.67 2.20 -2.66", "Al 1.68 2.21 3.00", "Al 2.17 -2.39 2.69"]}, "in_the_perfect_crystal": {"nearest_atoms": "12 Al at 2.89–2.92 Å", "ang_off_its_site": 0.0, "host_atoms_that_moved_over_0.3_bonds": 0, "Lowdin_charge_e": -0.09, "moment_added_to_the_cell_muB": 0.0, "atoms": ["In 0.00 0.00 0.00", "Al 0.00 0.00 -2.89", "Al 0.00 0.00 2.89", "Al -0.84 2.38 -1.45", "Al -0.84 2.38 1.45", "Al 0.84 -2.38 -1.45", "Al 0.84 -2.38 1.45", "Al 1.68 2.38 0.00", "Al 2.53 0.00 -1.45", "Al -2.53 0.00 1.45", "Al -1.68 -2.38 0.00", "Al -2.53 0.00 -1.45", "Al 2.53 0.00 1.45", "Al 1.64 2.32 -2.84", "Al -1.64 -2.32 -2.84", "Al 1.64 2.32 2.84", "Al -1.64 -2.32 2.84", "Al -3.28 2.32 0.00", "Al 3.28 -2.32 0.00"]}}, "run_times": ["PBEsol relaxation of the host alone in the dipole's cell, with a search for lower electronic states, in our DFT code (630 atoms): 513 s on 32 vCPUs (AMD EPYC).", "a search of a defect's sites and shapes, with the learned potential PET-MAD, 2 runs (243 to 630 atoms): 155 to 274 s each on 16 vCPUs (AMD EPYC).", "PBEsol relaxation of the defect in the dipole's cell, with a search for lower electronic states, in our DFT code, 5 runs (630 atoms): 32 to 34 s each on one H100.", "PBEsol single point of the host alone in the dipole's cell, on a finer mesh, in our DFT code (630 atoms): 22 s on one H100.", "PBEsol single point of the defect in the dipole's cell, on a finer mesh, in our DFT code (630 atoms): 24 s on one H100.", "r²SCAN single point of the defect in the dipole's cell, with a search for lower electronic states, in our DFT code (630 atoms): 36 s on one H100.", "r²SCAN single point of the host alone in the dipole's cell, with a search for lower electronic states, in our DFT code (630 atoms): 591 s on 32 vCPUs (AMD EPYC).", "RPBE single point of the defect in the dipole's cell, with a search for lower electronic states, in our DFT code (630 atoms): 28 s on one H100.", "RPBE single point of the host alone in the dipole's cell, with a search for lower electronic states, in our DFT code (630 atoms): 409 s on 32 vCPUs (AMD EPYC).", "PBEsol relaxation of the host alone in the perfect supercell, with a search for lower electronic states, in our DFT code (243 atoms): 136 s on 8 vCPUs (AMD EPYC).", "PBEsol relaxation of the defect in the perfect supercell, with a search for lower electronic states, in our DFT code (243 atoms): 12 s on one H100.", "PBEsol single point of the host alone in the perfect supercell, on a finer mesh, in our DFT code (243 atoms): 67 s on 32 vCPUs (AMD EPYC).", "PBEsol single point of the defect in the perfect supercell, on a finer mesh, in our DFT code (243 atoms): 11 s on one H100.", "r²SCAN single point of the defect in the perfect supercell, with a search for lower electronic states, in our DFT code (243 atoms): 11 s on one H100.", "r²SCAN single point of the host alone in the perfect supercell, with a search for lower electronic states, in our DFT code (243 atoms): 176 s on 8 vCPUs (AMD EPYC).", "RPBE single point of the defect in the perfect supercell, with a search for lower electronic states, in our DFT code (243 atoms): 10 s on one H100.", "RPBE single point of the host alone in the perfect supercell, with a search for lower electronic states, in our DFT code (243 atoms): 156 s on 8 vCPUs (AMD EPYC)."]}